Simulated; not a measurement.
{"series": "Adsorption of MeOH on monoclinic ZrO₂(-111), beyond DFT", "what_changes": "how the surface is ended", "about": "These values are gathered from the members' own records, and the series may have further members that aren't given here. A pair of members is compared in the methods that have both. The methods disagree on it if two put it in opposite orders, each by more than any stated margin, and it's otherwise too close to tell if one is within that margin. Signs are counted likewise. A percentage is null where the mean size is within the margin. Agreement between methods doesn't show that they're right.", "quantities": [{"quantity": "adsorption energy, in eV", "methods_and_checks": ["Plane-wave PAW DFT, with one adsorbate in a periodic slab's cell. A learned potential proposed the poses, r²SCAN+rVV10 relaxed the best, and the other functionals took its lowest structure, which they relaxed again on metals and left as it was elsewhere, so another form may be lower in them. Each value is for the lowest structure found in which the adsorbate stays whole, counted from the clean slab and the free adsorbate, and is negative for binding. A member that reacted in every start, or in effect in its lowest structure, is missing. Reactions weren't searched for and no barrier was calculated, so a member with no remark on a lower product may be only metastable too. Members can also differ in their cell, as each one's coverage shows, and unlike surfaces in their slab's thickness and in how fully they're ended. The methods beyond DFT are single points on r²SCAN+rVV10's structures. The RPA takes the whole slab and PBEsol's orbitals, and rSE adds renormalised single excitations. A CCSD(T)-corrected value is RPA+rSE's on the slab, or failing that r²SCAN+rVV10's, plus CCSD(T)'s difference from it on a capped cluster."], "members": [{"member": "bare monoclinic ZrO₂(-111)", "note": "0.8 per nm²; O bonded to the surface's Zr at 2.26 Å, hydrogen-bonded; in RPA+rSE its class is unchecked against measurements", "RPA+rSE": -1.41, "RPA": -1.24, "r²SCAN+rVV10": -1.44, "rev-vdW-DF2": -1.28, "RPBE-D3": -1.11, "HSE06-D3": -1.4, "ωB97M-V": -1.43}, {"member": "hydroxylated monoclinic ZrO₂(-111), with 4.5 bridging OH per nm²", "note": "0.8 per nm²; O bonded to the surface's Zr at 2.23 Å, hydrogen-bonded, with 1 Zr–O bond of the slab opened; in r²SCAN+rVV10 its class is unchecked against measurements; in RPA+rSE its class is unchecked against measurements", "RPA+rSE": -1.2, "RPA": -1.16, "r²SCAN+rVV10": -1.35, "rev-vdW-DF2": -1.22, "RPBE-D3": -1.11, "HSE06-D3": -1.39, "ωB97M-V": -1.31}], "agreement": {"margin": 0.05, "all methods": {"on_each_member's_sign": {"agree": 2, "disagree": 0}, "on_each_pair's_order": {"agree": 0, "disagree": 0, "too_close_to_tell": 1}}, "RPA against RPA+rSE": {"on_each_member's_sign": {"agree": 2, "disagree": 0}, "on_each_pair's_order": {"agree": 1, "disagree": 0}, "mean_difference": 0.105, "mean_absolute_difference_as_percent_of_the_mean_size": 8.0, "mean_absolute_difference_in_changes_between_members_as_percent_of_their_mean_size": 61.9}, "r²SCAN+rVV10 against RPA+rSE": {"on_each_member's_sign": {"agree": 2, "disagree": 0}, "on_each_pair's_order": {"agree": 1, "disagree": 0}, "mean_difference": -0.09, "mean_absolute_difference_as_percent_of_the_mean_size": 6.9, "mean_absolute_difference_in_changes_between_members_as_percent_of_their_mean_size": 57.1}, "rev-vdW-DF2 against RPA+rSE": {"on_each_member's_sign": {"agree": 2, "disagree": 0}, "on_each_pair's_order": {"agree": 1, "disagree": 0}, "mean_difference": 0.055, "mean_absolute_difference_as_percent_of_the_mean_size": 5.7, "mean_absolute_difference_in_changes_between_members_as_percent_of_their_mean_size": 71.4}, "RPBE-D3 against RPA+rSE": {"on_each_member's_sign": {"agree": 2, "disagree": 0}, "on_each_pair's_order": {"agree": 0, "disagree": 0, "too_close_to_tell": 1}, "mean_difference": 0.195, "mean_absolute_difference_as_percent_of_the_mean_size": 14.9, "mean_absolute_difference_in_changes_between_members_as_percent_of_their_mean_size": 100.0}, "HSE06-D3 against RPA+rSE": {"on_each_member's_sign": {"agree": 2, "disagree": 0}, "on_each_pair's_order": {"agree": 0, "disagree": 0, "too_close_to_tell": 1}, "mean_difference": -0.09, "mean_absolute_difference_as_percent_of_the_mean_size": 7.7, "mean_absolute_difference_in_changes_between_members_as_percent_of_their_mean_size": 95.2}, "ωB97M-V against RPA+rSE": {"on_each_member's_sign": {"agree": 2, "disagree": 0}, "on_each_pair's_order": {"agree": 1, "disagree": 0}, "mean_difference": -0.065, "mean_absolute_difference_as_percent_of_the_mean_size": 5.0, "mean_absolute_difference_in_changes_between_members_as_percent_of_their_mean_size": 42.9}}}]}